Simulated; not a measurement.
{"series": "Thermal ALD from MoBr4 and SiH2I2", "what_changes": "the film or its face", "about": "These values are gathered from the members' own records, and the series may have further members that aren't given here. A pair of members is compared in the methods that have both. The methods disagree on it if two put it in opposite orders, each by more than any stated margin, and it's otherwise too close to tell if one is within that margin. Signs are counted likewise. A percentage is null where the mean size is within the margin. Agreement between methods doesn't show that they're right.", "quantities": [{"quantity": "the lowest temperature at which the film grows, limited or not, in K", "methods_and_checks": ["Our own mean-field simulations of thermal ALD on one face of the film, every 25 °C from 50 to 650 °C, with rate constants from plane-wave DFT: rev-vdW-DF2's structures and vibrations, and each functional's single points. Doses are 10 Pa of the precursor for 2 s and 100 Pa of each co-reactant for 10 s. optB88-vdW is close kin to rev-vdW-DF2, and RPBE has no dispersion, which can give a molecule a false barrier to landing. The model has only the film's own surface and buries free carbon only where a quantity says so, so it can miss the decomposition that ends a real window. It assumes that by-products never return, so that an uphill cycle can run, that a dose of Si or B limits itself, and that just one layer of a compound film can react in a cycle, and mixes freely. It also assumes that H and a co-reactant's own species don't crowd the precursor's, though in DFT's layers they do. Many windows rest on that, so a note gives rev-vdW-DF2's value with shared crowding where it differs. Each cycle has its own list of steps, whose choice can change a carbon-bearing precursor's growth hundreds of times, and decide whether there is any. A full layer can jam, since a step's products need their whole size in it, which can give a false lack of growth. Growth counts as the film's where it's near its composition, the precursor doesn't go on depositing with its residues, and no one foreign solid stays favoured, with over one atom a nm² of its foreign elements on the face, through all the doses (in unlimited growth, the precursor's) of the last cycle, or of most of the last ones where they swing. One usually is after some dose, so a real film may be impure. Growth doesn't count as self-limited where a longer dose of the precursor, or of a co-reactant with Al or Zn, was found to raise the deposit steeply, to several layers. All four functionals put every checked deposition from a halide, a carbonyl or RuO4 too far uphill, by about half of its enthalpy's mean size, so a lack of growth, or etching, may be false even where they agree. This model missed our pass mark against published processes (70% of each outcome right, and temperatures within 50 K, better than guessing their median and 75% in order). So did an earlier version, whose cases guided its changes. It ran at its own doses, on flat faces, and is fitted to no case, but wasn't built blind to any. Growth counted, self-limited or not, at any temperature that the paper tried, unless one foreign solid stayed favoured. The figures are rev-vdW-DF2's. Its new cases are too few for a pass. Of 6 processes that grew the metal, it grew it in 3, but all of those are just old cases with one more dose. In 6 that grew an oxide or a nitride, it grew no metal, but nothing else either. For 7 precursors, its temperatures of decomposition were a mean 219 K from the published ones (42% of the absolute temperature; +162 K with its sign), or 120 K (23%; +40 K) if their carbon can become graphite, against 85 K for guessing their median. Many of the published ones are only upper bounds, and one is disputed. On the old cases, which are no test of the changes, it grew the metal in 19 of the 24 that did (RPBE in 4, and rev-vdW-DF2 in 2 if every adsorbate crowds every other), and wrongly in 3 of the 11 that didn't. It was off by 78 K (16%; +58 K) in 18 lowest reported temperatures of growth, against 47 K for guessing, and by 267 K (50%; +255 K) in 8 of decomposition, or 126 K (24%; +37 K) with graphite, against 86 K. Temperatures outside 50 to 650 °C count as those ends, and without graphite 9 of the 15 precursors didn't decompose below 650 °C. Most of the processes that grew the metal burn the ligands of Ru, Rh or Ir, and none confirms the model's growth from a chloride, or of a silicide or an aluminide. The model also missed our pass mark on published processes for Co, Cu, Ni, Pt, W and four nitrides, with no silicide or aluminide among them. They were listed beforehand, but the model was then changed after runs on closely related cycles, and a few weren't calculated. In rev-vdW-DF2 it grew the metal in 13 of 15 that did (7 if every adsorbate crowds every other, and 4 in RPBE), though two of those were only a Cu precursor's own decomposition. The count stayed at 13 until more of nitrogen's steps were added, which made it 14, but that came after these results had been seen, so the gain is no test. It grew the metal in just 2 of 12 more that had been set aside as poorer tests. It grew a conducting nitride in 2 of 10 that did, and only from 450 °C. Of 28 that gave an oxide, another nitride or nothing, it wrongly grew the conductor in 11 (4 with that crowding), and nothing in 14. With O₂ or O₃ as the only co-reactant, all 12 processes of Co, Cu, Ni and W really gave oxides, but it gave the metal in 7. It was off by a mean 122 K (23% of the absolute temperature; +89 K with its sign) in 11 lowest reported temperatures of growth, most of all on the nitrides, against 79 K for guessing their median. In 11 temperatures of decomposition, many only bounds and none on Cu or Ni, it was off by 264 K (51%; +264 K), or 135 K (26%; +84 K) with graphite, against 66 K. Those figures count as 650 °C the 2 that didn't grow below that, and the 7 that didn't decompose (1 with graphite)."], "members": [{"member": "Mo₃Si(110)", "note": "None up to 923 K in rev-vdW-DF2, r²SCAN+rVV10, optB88-vdW and RPBE. Any metal from the precursor by itself grows at this compound face's rates, though it would soon cover the face, so such growth may be false. MoBr3 leaves as fast as its vapour pressure in the model allows at 400 °C in r²SCAN+rVV10. That rate is an upper bound, and the pressure can be several powers of ten off, so any etching, onset or end of growth there is unsure. In rev-vdW-DF2 at 225 to 400 °C a dose converts or removes nearly all of the main solid in the one layer within reach, so with a deeper reach it might go on."}, {"member": "Mo₅Si₃(110)", "note": "None up to 923 K in rev-vdW-DF2, r²SCAN+rVV10, optB88-vdW and RPBE. Any metal from the precursor by itself grows at this compound face's rates, though it would soon cover the face, so such growth may be false. MoBr3 leaves as fast as its vapour pressure in the model allows at 350 to 450 °C in rev-vdW-DF2; 400 to 500 °C in r²SCAN+rVV10; 375 to 475 °C in optB88-vdW. That rate is an upper bound, and the pressure can be several powers of ten off, so any etching, onset or end of growth there is unsure."}, {"member": "hexagonal MoSi₂(10-11)", "note": "None up to 923 K in RPBE. With shared crowding, 698 K. At 375 °C rev-vdW-DF2 favours solid MoBr2 after MoBr4, by 0.08 eV an atom. The model keeps such atoms on top, for another dose to remove, so a real film may be less pure, or that solid. Any metal from the precursor by itself grows at this compound face's rates, though it would soon cover the face, so such growth may be false. MoBr3 leaves as fast as its vapour pressure in the model allows at 400 °C in r²SCAN+rVV10. That rate is an upper bound, and the pressure can be several powers of ten off, so any etching, onset or end of growth there is unsure. Up to 400 °C the film is etched as MoBr3 in only some functionals (375 to 400 °C in RPBE), so that may be their error. At 375 °C that gas's vapour pressure is about 1e-4 Pa in rev-vdW-DF2, 1e-6 Pa in r²SCAN+rVV10, 1e-5 Pa in optB88-vdW and 1e7 Pa in RPBE. In rev-vdW-DF2 at 275 to 400 °C a dose converts or removes nearly all of the main solid in the one layer within reach, so with a deeper reach it might go on. Near or below the simulated amounts of Br* and I*, DFT's layers rebuild the face or react, so their saturation is unsure, and a real face may go on reacting.", "rev-vdW-DF2": 623.0, "r²SCAN+rVV10": 648.0, "optB88-vdW": 623.0}, {"member": "tetragonal MoSi₂(110)", "note": "With shared crowding, 648 K. Any metal from the precursor by itself grows at this compound face's rates, though it would soon cover the face, so such growth may be false. MoBr3 leaves as fast as its vapour pressure in the model allows at 350 to 400 °C in rev-vdW-DF2; 400 to 500 °C in r²SCAN+rVV10; 375 to 425 °C in optB88-vdW. That rate is an upper bound, and the pressure can be several powers of ten off, so any etching, onset or end of growth there is unsure. In rev-vdW-DF2 at 350 to 400 °C a dose converts or removes nearly all of the main solid in the one layer within reach, so with a deeper reach it might go on.", "rev-vdW-DF2": 523.0, "r²SCAN+rVV10": 573.0, "optB88-vdW": 498.0, "RPBE": 448.0}, {"member": "tetragonal MoSi₂(112)", "note": "None up to 923 K in RPBE. With shared crowding, 823 K. Any metal from the precursor by itself grows at this compound face's rates, though it would soon cover the face, so such growth may be false. MoBr3 leaves as fast as its vapour pressure in the model allows at 400 °C in r²SCAN+rVV10. That rate is an upper bound, and the pressure can be several powers of ten off, so any etching, onset or end of growth there is unsure. Up to 400 °C the film is etched as MoBr3 in only some functionals (400 °C in RPBE), so that may be their error. At 400 °C that gas's vapour pressure is about 1e-4 Pa in rev-vdW-DF2, 1e-5 Pa in r²SCAN+rVV10, 1e-4 Pa in optB88-vdW and 1e8 Pa in RPBE.", "rev-vdW-DF2": 798.0, "r²SCAN+rVV10": 848.0, "optB88-vdW": 773.0}], "agreement": {"margin": 25.0, "all methods but RPBE": {"on_each_member's_sign": {"agree": 3, "disagree": 0}, "on_each_pair's_order": {"agree": 3, "disagree": 0}}, "all methods": {"on_each_member's_sign": {"agree": 3, "disagree": 0}, "on_each_pair's_order": {"agree": 3, "disagree": 0}}, "r²SCAN+rVV10 against rev-vdW-DF2": {"on_each_member's_sign": {"agree": 3, "disagree": 0}, "on_each_pair's_order": {"agree": 3, "disagree": 0}, "mean_difference": 41.7, "mean_absolute_difference_as_percent_of_the_mean_size": 6.4, "mean_absolute_difference_in_changes_between_members_as_percent_of_their_mean_size": 9.1}, "optB88-vdW against rev-vdW-DF2": {"on_each_member's_sign": {"agree": 3, "disagree": 0}, "on_each_pair's_order": {"agree": 3, "disagree": 0}, "mean_difference": -16.7, "mean_absolute_difference_as_percent_of_the_mean_size": 2.6, "mean_absolute_difference_in_changes_between_members_as_percent_of_their_mean_size": 9.1}}}, {"quantity": "the lowest temperature at which the precursor by itself goes on depositing its metal, or a carbide, nitride, oxide or phosphide of it, in K", "methods_and_checks": ["Our own mean-field simulations of thermal ALD on one face of the film, every 25 °C from 50 to 650 °C, with rate constants from plane-wave DFT: rev-vdW-DF2's structures and vibrations, and each functional's single points. Doses are 10 Pa of the precursor for 2 s and 100 Pa of each co-reactant for 10 s. optB88-vdW is close kin to rev-vdW-DF2, and RPBE has no dispersion, which can give a molecule a false barrier to landing. The model has only the film's own surface and buries free carbon only where a quantity says so, so it can miss the decomposition that ends a real window. It assumes that by-products never return, so that an uphill cycle can run, that a dose of Si or B limits itself, and that just one layer of a compound film can react in a cycle, and mixes freely. It also assumes that H and a co-reactant's own species don't crowd the precursor's, though in DFT's layers they do. Many windows rest on that, so a note gives rev-vdW-DF2's value with shared crowding where it differs. Each cycle has its own list of steps, whose choice can change a carbon-bearing precursor's growth hundreds of times, and decide whether there is any. A full layer can jam, since a step's products need their whole size in it, which can give a false lack of growth. Growth counts as the film's where it's near its composition, the precursor doesn't go on depositing with its residues, and no one foreign solid stays favoured, with over one atom a nm² of its foreign elements on the face, through all the doses (in unlimited growth, the precursor's) of the last cycle, or of most of the last ones where they swing. One usually is after some dose, so a real film may be impure. Growth doesn't count as self-limited where a longer dose of the precursor, or of a co-reactant with Al or Zn, was found to raise the deposit steeply, to several layers. All four functionals put every checked deposition from a halide, a carbonyl or RuO4 too far uphill, by about half of its enthalpy's mean size, so a lack of growth, or etching, may be false even where they agree. This model missed our pass mark against published processes (70% of each outcome right, and temperatures within 50 K, better than guessing their median and 75% in order). So did an earlier version, whose cases guided its changes. It ran at its own doses, on flat faces, and is fitted to no case, but wasn't built blind to any. Growth counted, self-limited or not, at any temperature that the paper tried, unless one foreign solid stayed favoured. The figures are rev-vdW-DF2's. Its new cases are too few for a pass. Of 6 processes that grew the metal, it grew it in 3, but all of those are just old cases with one more dose. In 6 that grew an oxide or a nitride, it grew no metal, but nothing else either. For 7 precursors, its temperatures of decomposition were a mean 219 K from the published ones (42% of the absolute temperature; +162 K with its sign), or 120 K (23%; +40 K) if their carbon can become graphite, against 85 K for guessing their median. Many of the published ones are only upper bounds, and one is disputed. On the old cases, which are no test of the changes, it grew the metal in 19 of the 24 that did (RPBE in 4, and rev-vdW-DF2 in 2 if every adsorbate crowds every other), and wrongly in 3 of the 11 that didn't. It was off by 78 K (16%; +58 K) in 18 lowest reported temperatures of growth, against 47 K for guessing, and by 267 K (50%; +255 K) in 8 of decomposition, or 126 K (24%; +37 K) with graphite, against 86 K. Temperatures outside 50 to 650 °C count as those ends, and without graphite 9 of the 15 precursors didn't decompose below 650 °C. Most of the processes that grew the metal burn the ligands of Ru, Rh or Ir, and none confirms the model's growth from a chloride, or of a silicide or an aluminide. The model also missed our pass mark on published processes for Co, Cu, Ni, Pt, W and four nitrides, with no silicide or aluminide among them. They were listed beforehand, but the model was then changed after runs on closely related cycles, and a few weren't calculated. In rev-vdW-DF2 it grew the metal in 13 of 15 that did (7 if every adsorbate crowds every other, and 4 in RPBE), though two of those were only a Cu precursor's own decomposition. The count stayed at 13 until more of nitrogen's steps were added, which made it 14, but that came after these results had been seen, so the gain is no test. It grew the metal in just 2 of 12 more that had been set aside as poorer tests. It grew a conducting nitride in 2 of 10 that did, and only from 450 °C. Of 28 that gave an oxide, another nitride or nothing, it wrongly grew the conductor in 11 (4 with that crowding), and nothing in 14. With O₂ or O₃ as the only co-reactant, all 12 processes of Co, Cu, Ni and W really gave oxides, but it gave the metal in 7. It was off by a mean 122 K (23% of the absolute temperature; +89 K with its sign) in 11 lowest reported temperatures of growth, most of all on the nitrides, against 79 K for guessing their median. In 11 temperatures of decomposition, many only bounds and none on Cu or Ni, it was off by 264 K (51%; +264 K), or 135 K (26%; +84 K) with graphite, against 66 K. Those figures count as 650 °C the 2 that didn't grow below that, and the 7 that didn't decompose (1 with graphite)."], "members": [{"member": "Mo₃Si(110)", "note": "None up to 923 K in r²SCAN+rVV10 and RPBE. Any metal from the precursor by itself grows at this compound face's rates, though it would soon cover the face, so such growth may be false. MoBr3 leaves as fast as its vapour pressure in the model allows at 400 °C in r²SCAN+rVV10. That rate is an upper bound, and the pressure can be several powers of ten off, so any etching, onset or end of growth there is unsure.", "rev-vdW-DF2": 648.0, "optB88-vdW": 698.0}, {"member": "Mo₅Si₃(110)", "note": "None up to 923 K in RPBE. Any metal from the precursor by itself grows at this compound face's rates, though it would soon cover the face, so such growth may be false. MoBr3 leaves as fast as its vapour pressure in the model allows at 400 °C in r²SCAN+rVV10. That rate is an upper bound, and the pressure can be several powers of ten off, so any etching, onset or end of growth there is unsure.", "rev-vdW-DF2": 823.0, "r²SCAN+rVV10": 873.0, "optB88-vdW": 798.0}, {"member": "hexagonal MoSi₂(10-11)", "note": "None up to 923 K in r²SCAN+rVV10 and RPBE. Any metal from the precursor by itself grows at this compound face's rates, though it would soon cover the face, so such growth may be false. MoBr3 leaves as fast as its vapour pressure in the model allows at 400 °C in r²SCAN+rVV10. That rate is an upper bound, and the pressure can be several powers of ten off, so any etching, onset or end of growth there is unsure. Near or below the simulated amounts of Br*, DFT's layers rebuild the face or react, so their saturation is unsure, and a real face may go on reacting.", "rev-vdW-DF2": 648.0, "optB88-vdW": 698.0}, {"member": "tetragonal MoSi₂(110)", "note": "None up to 923 K in r²SCAN+rVV10. Any metal from the precursor by itself grows at this compound face's rates, though it would soon cover the face, so such growth may be false. MoBr3 leaves as fast as its vapour pressure in the model allows at 400 °C in r²SCAN+rVV10. That rate is an upper bound, and the pressure can be several powers of ten off, so any etching, onset or end of growth there is unsure.", "rev-vdW-DF2": 798.0, "optB88-vdW": 798.0, "RPBE": 648.0}, {"member": "tetragonal MoSi₂(112)", "note": "None up to 923 K in r²SCAN+rVV10. Any metal from the precursor by itself grows at this compound face's rates, though it would soon cover the face, so such growth may be false. MoBr3 leaves as fast as its vapour pressure in the model allows at 400 °C in r²SCAN+rVV10. That rate is an upper bound, and the pressure can be several powers of ten off, so any etching, onset or end of growth there is unsure.", "rev-vdW-DF2": 798.0, "optB88-vdW": 848.0, "RPBE": 923.0}], "agreement": {"margin": 25.0, "all methods but RPBE": {"on_each_member's_sign": {"agree": 5, "disagree": 0}, "on_each_pair's_order": {"agree": 6, "disagree": 0, "too_close_to_tell": 4}}, "all methods": {"on_each_member's_sign": {"agree": 5, "disagree": 0}, "on_each_pair's_order": {"agree": 6, "disagree": 0, "too_close_to_tell": 4}}, "optB88-vdW against rev-vdW-DF2": {"on_each_member's_sign": {"agree": 5, "disagree": 0}, "on_each_pair's_order": {"agree": 6, "disagree": 0, "too_close_to_tell": 4}, "mean_difference": 25.0, "mean_absolute_difference_as_percent_of_the_mean_size": 4.7, "mean_absolute_difference_in_changes_between_members_as_percent_of_their_mean_size": 40.0}, "RPBE against rev-vdW-DF2": {"on_each_member's_sign": {"agree": 2, "disagree": 0}, "on_each_pair's_order": {"agree": 0, "disagree": 0, "too_close_to_tell": 1}, "mean_difference": -12.5, "mean_absolute_difference_as_percent_of_the_mean_size": 17.2, "mean_absolute_difference_in_changes_between_members_as_percent_of_their_mean_size": null}}}, {"quantity": "the width of the film's window of self-limited growth up to 400 °C, in K (25 for each temperature in it)", "methods_and_checks": ["Our own mean-field simulations of thermal ALD on one face of the film, every 25 °C from 50 to 650 °C, with rate constants from plane-wave DFT: rev-vdW-DF2's structures and vibrations, and each functional's single points. Doses are 10 Pa of the precursor for 2 s and 100 Pa of each co-reactant for 10 s. optB88-vdW is close kin to rev-vdW-DF2, and RPBE has no dispersion, which can give a molecule a false barrier to landing. The model has only the film's own surface and buries free carbon only where a quantity says so, so it can miss the decomposition that ends a real window. It assumes that by-products never return, so that an uphill cycle can run, that a dose of Si or B limits itself, and that just one layer of a compound film can react in a cycle, and mixes freely. It also assumes that H and a co-reactant's own species don't crowd the precursor's, though in DFT's layers they do. Many windows rest on that, so a note gives rev-vdW-DF2's value with shared crowding where it differs. Each cycle has its own list of steps, whose choice can change a carbon-bearing precursor's growth hundreds of times, and decide whether there is any. A full layer can jam, since a step's products need their whole size in it, which can give a false lack of growth. Growth counts as the film's where it's near its composition, the precursor doesn't go on depositing with its residues, and no one foreign solid stays favoured, with over one atom a nm² of its foreign elements on the face, through all the doses (in unlimited growth, the precursor's) of the last cycle, or of most of the last ones where they swing. One usually is after some dose, so a real film may be impure. Growth doesn't count as self-limited where a longer dose of the precursor, or of a co-reactant with Al or Zn, was found to raise the deposit steeply, to several layers. All four functionals put every checked deposition from a halide, a carbonyl or RuO4 too far uphill, by about half of its enthalpy's mean size, so a lack of growth, or etching, may be false even where they agree. This model missed our pass mark against published processes (70% of each outcome right, and temperatures within 50 K, better than guessing their median and 75% in order). So did an earlier version, whose cases guided its changes. It ran at its own doses, on flat faces, and is fitted to no case, but wasn't built blind to any. Growth counted, self-limited or not, at any temperature that the paper tried, unless one foreign solid stayed favoured. The figures are rev-vdW-DF2's. Its new cases are too few for a pass. Of 6 processes that grew the metal, it grew it in 3, but all of those are just old cases with one more dose. In 6 that grew an oxide or a nitride, it grew no metal, but nothing else either. For 7 precursors, its temperatures of decomposition were a mean 219 K from the published ones (42% of the absolute temperature; +162 K with its sign), or 120 K (23%; +40 K) if their carbon can become graphite, against 85 K for guessing their median. Many of the published ones are only upper bounds, and one is disputed. On the old cases, which are no test of the changes, it grew the metal in 19 of the 24 that did (RPBE in 4, and rev-vdW-DF2 in 2 if every adsorbate crowds every other), and wrongly in 3 of the 11 that didn't. It was off by 78 K (16%; +58 K) in 18 lowest reported temperatures of growth, against 47 K for guessing, and by 267 K (50%; +255 K) in 8 of decomposition, or 126 K (24%; +37 K) with graphite, against 86 K. Temperatures outside 50 to 650 °C count as those ends, and without graphite 9 of the 15 precursors didn't decompose below 650 °C. Most of the processes that grew the metal burn the ligands of Ru, Rh or Ir, and none confirms the model's growth from a chloride, or of a silicide or an aluminide. The model also missed our pass mark on published processes for Co, Cu, Ni, Pt, W and four nitrides, with no silicide or aluminide among them. They were listed beforehand, but the model was then changed after runs on closely related cycles, and a few weren't calculated. In rev-vdW-DF2 it grew the metal in 13 of 15 that did (7 if every adsorbate crowds every other, and 4 in RPBE), though two of those were only a Cu precursor's own decomposition. The count stayed at 13 until more of nitrogen's steps were added, which made it 14, but that came after these results had been seen, so the gain is no test. It grew the metal in just 2 of 12 more that had been set aside as poorer tests. It grew a conducting nitride in 2 of 10 that did, and only from 450 °C. Of 28 that gave an oxide, another nitride or nothing, it wrongly grew the conductor in 11 (4 with that crowding), and nothing in 14. With O₂ or O₃ as the only co-reactant, all 12 processes of Co, Cu, Ni and W really gave oxides, but it gave the metal in 7. It was off by a mean 122 K (23% of the absolute temperature; +89 K with its sign) in 11 lowest reported temperatures of growth, most of all on the nitrides, against 79 K for guessing their median. In 11 temperatures of decomposition, many only bounds and none on Cu or Ni, it was off by 264 K (51%; +264 K), or 135 K (26%; +84 K) with graphite, against 66 K. Those figures count as 650 °C the 2 that didn't grow below that, and the 7 that didn't decompose (1 with graphite)."], "members": [{"member": "Mo₃Si(110)", "note": "Any metal from the precursor by itself grows at this compound face's rates, though it would soon cover the face, so such growth may be false. MoBr3 leaves as fast as its vapour pressure in the model allows at 400 °C in r²SCAN+rVV10. That rate is an upper bound, and the pressure can be several powers of ten off, so any etching, onset or end of growth there is unsure. In rev-vdW-DF2 at 225 to 400 °C a dose converts or removes nearly all of the main solid in the one layer within reach, so with a deeper reach it might go on.", "rev-vdW-DF2": 0.0, "r²SCAN+rVV10": 0.0, "optB88-vdW": 0.0, "RPBE": 0.0}, {"member": "Mo₅Si₃(110)", "note": "Any metal from the precursor by itself grows at this compound face's rates, though it would soon cover the face, so such growth may be false. MoBr3 leaves as fast as its vapour pressure in the model allows at 350 to 450 °C in rev-vdW-DF2; 400 to 500 °C in r²SCAN+rVV10; 375 to 475 °C in optB88-vdW. That rate is an upper bound, and the pressure can be several powers of ten off, so any etching, onset or end of growth there is unsure.", "rev-vdW-DF2": 0.0, "r²SCAN+rVV10": 0.0, "optB88-vdW": 0.0, "RPBE": 0.0}, {"member": "hexagonal MoSi₂(10-11)", "note": "With shared crowding, 0 K. At 375 °C rev-vdW-DF2 favours solid MoBr2 after MoBr4, by 0.08 eV an atom. The model keeps such atoms on top, for another dose to remove, so a real film may be less pure, or that solid. Any metal from the precursor by itself grows at this compound face's rates, though it would soon cover the face, so such growth may be false. MoBr3 leaves as fast as its vapour pressure in the model allows at 400 °C in r²SCAN+rVV10. That rate is an upper bound, and the pressure can be several powers of ten off, so any etching, onset or end of growth there is unsure. Up to 400 °C the film is etched as MoBr3 in only some functionals (375 to 400 °C in RPBE), so that may be their error. At 375 °C that gas's vapour pressure is about 1e-4 Pa in rev-vdW-DF2, 1e-6 Pa in r²SCAN+rVV10, 1e-5 Pa in optB88-vdW and 1e7 Pa in RPBE. In rev-vdW-DF2 at 275 to 400 °C a dose converts or removes nearly all of the main solid in the one layer within reach, so with a deeper reach it might go on. Near or below the simulated amounts of Br* and I*, DFT's layers rebuild the face or react, so their saturation is unsure, and a real face may go on reacting.", "rev-vdW-DF2": 75.0, "r²SCAN+rVV10": 50.0, "optB88-vdW": 75.0, "RPBE": 0.0}, {"member": "tetragonal MoSi₂(110)", "note": "With shared crowding, 50 K. Any metal from the precursor by itself grows at this compound face's rates, though it would soon cover the face, so such growth may be false. MoBr3 leaves as fast as its vapour pressure in the model allows at 350 to 400 °C in rev-vdW-DF2; 400 to 500 °C in r²SCAN+rVV10; 375 to 425 °C in optB88-vdW. That rate is an upper bound, and the pressure can be several powers of ten off, so any etching, onset or end of growth there is unsure. In rev-vdW-DF2 at 350 to 400 °C a dose converts or removes nearly all of the main solid in the one layer within reach, so with a deeper reach it might go on."}, {"member": "tetragonal MoSi₂(112)", "note": "Any metal from the precursor by itself grows at this compound face's rates, though it would soon cover the face, so such growth may be false. MoBr3 leaves as fast as its vapour pressure in the model allows at 400 °C in r²SCAN+rVV10. That rate is an upper bound, and the pressure can be several powers of ten off, so any etching, onset or end of growth there is unsure. Up to 400 °C the film is etched as MoBr3 in only some functionals (400 °C in RPBE), so that may be their error. At 400 °C that gas's vapour pressure is about 1e-4 Pa in rev-vdW-DF2, 1e-5 Pa in r²SCAN+rVV10, 1e-4 Pa in optB88-vdW and 1e8 Pa in RPBE.", "rev-vdW-DF2": 0.0, "r²SCAN+rVV10": 0.0, "optB88-vdW": 0.0, "RPBE": 0.0}]}]}